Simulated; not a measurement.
{"series": "added HX (0.9 per nm²), on bare amorphous Al₂O₃", "what_changes": "the halogen X", "about": "These values are gathered from the members' own records, and the series may have further members that aren't given here. A pair of members is compared in the methods that have both. The methods disagree on it if two put it in opposite orders, each by more than any stated margin, and it's otherwise too close to tell if one is within that margin. Signs are counted likewise. A percentage is null where the mean size is within the margin. Agreement between methods doesn't show that they're right.", "quantities": [{"quantity": "the mean energy of HX(g) → HX(surface, split or whole), in eV", "methods_and_checks": ["r²SCAN+rVV10, on the lowest structures that a search on learned potentials and DFT's relaxations found. A mean or a change counts from the starting surface. RPBE, rev-vdW-DF2 and HSE06 are single points on the r²SCAN+rVV10 structures and lattice, and of those only rev-vdW-DF2 has dispersion. The cell keeps the untreated lattice, so a modified layer can be strained. Energies have no zero-point, thermal or spin–orbit terms, and none is a barrier. These values haven't been checked against measurements."], "members": [{"member": "F", "note": "Back bonds broken in the cell: 1. Added atoms that lie beneath a neighbour, other than H on N, O or a halogen: 0. Still whole: 0 of the 1 HF. New bonds among the surface's own atoms: 2 Al–O.", "r²SCAN+rVV10": -2.8, "RPBE": -2.3, "rev-vdW-DF2": -2.65, "HSE06": -2.54}, {"member": "Cl", "note": "Back bonds broken in the cell: 1. Added atoms that lie beneath a neighbour, other than H on N, O or a halogen: 0. Still whole: 0 of the 1 HCl. New bonds among the surface's own atoms: 2 Al–O.", "r²SCAN+rVV10": -2.59, "RPBE": -2.06, "rev-vdW-DF2": -2.42, "HSE06": -2.33}, {"member": "Br", "note": "Back bonds broken in the cell: 1. Added atoms that lie beneath a neighbour, other than H on N, O or a halogen: 0. Still whole: 0 of the 1 HBr. New bonds among the surface's own atoms: 2 Al–O.", "r²SCAN+rVV10": -2.59, "RPBE": -2.04, "rev-vdW-DF2": -2.41, "HSE06": -2.32}], "agreement": {"margin": 0.03, "all methods": {"on_each_member's_sign": {"agree": 3, "disagree": 0}, "on_each_pair's_order": {"agree": 2, "disagree": 0, "too_close_to_tell": 1}}, "RPBE against r²SCAN+rVV10": {"on_each_member's_sign": {"agree": 3, "disagree": 0}, "on_each_pair's_order": {"agree": 2, "disagree": 0, "too_close_to_tell": 1}, "mean_difference": 0.527, "mean_absolute_difference_as_percent_of_the_mean_size": 19.8, "mean_absolute_difference_in_changes_between_members_as_percent_of_their_mean_size": 23.8}, "rev-vdW-DF2 against r²SCAN+rVV10": {"on_each_member's_sign": {"agree": 3, "disagree": 0}, "on_each_pair's_order": {"agree": 2, "disagree": 0, "too_close_to_tell": 1}, "mean_difference": 0.167, "mean_absolute_difference_as_percent_of_the_mean_size": 6.3, "mean_absolute_difference_in_changes_between_members_as_percent_of_their_mean_size": 14.3}, "HSE06 against r²SCAN+rVV10": {"on_each_member's_sign": {"agree": 3, "disagree": 0}, "on_each_pair's_order": {"agree": 2, "disagree": 0, "too_close_to_tell": 1}, "mean_difference": 0.263, "mean_absolute_difference_as_percent_of_the_mean_size": 9.9, "mean_absolute_difference_in_changes_between_members_as_percent_of_their_mean_size": 4.8}}}, {"quantity": "the rise of the vacuum level over the slab's inside, in eV", "methods_and_checks": ["r²SCAN+rVV10, on the lowest structures that a search on learned potentials and DFT's relaxations found. A mean or a change counts from the starting surface. RPBE, rev-vdW-DF2 and HSE06 are single points on the r²SCAN+rVV10 structures and lattice, and of those only rev-vdW-DF2 has dispersion. The cell keeps the untreated lattice, so a modified layer can be strained. Energies have no zero-point, thermal or spin–orbit terms, and none is a barrier. These values haven't been checked against measurements. A rebuilt layer's shift of levels depends on the structure that its search ended in, which all the methods share. In 76 such layers a second search moved it by a mean 22% (0.24 eV) in r²SCAN+rVV10, and by up to 2 eV, with a change of sign. It moved 78 plain overlayers' shifts by a mean 4%, and seven of those by 0.05 to 0.5 eV."], "members": [{"member": "F", "r²SCAN+rVV10": 0.23, "RPBE": 0.24, "rev-vdW-DF2": 0.22, "HSE06": 0.25}, {"member": "Cl", "r²SCAN+rVV10": 0.29, "RPBE": 0.3, "rev-vdW-DF2": 0.27, "HSE06": 0.3}, {"member": "Br", "r²SCAN+rVV10": 0.31, "RPBE": 0.31, "rev-vdW-DF2": 0.27, "HSE06": 0.32}], "agreement": {"margin": 0.03, "all methods": {"on_each_member's_sign": {"agree": 3, "disagree": 0}, "on_each_pair's_order": {"agree": 2, "disagree": 0, "too_close_to_tell": 1}}, "RPBE against r²SCAN+rVV10": {"on_each_member's_sign": {"agree": 3, "disagree": 0}, "on_each_pair's_order": {"agree": 2, "disagree": 0, "too_close_to_tell": 1}, "mean_difference": 0.00667, "mean_absolute_difference_as_percent_of_the_mean_size": 2.4, "mean_absolute_difference_in_changes_between_members_as_percent_of_their_mean_size": 12.5}, "rev-vdW-DF2 against r²SCAN+rVV10": {"on_each_member's_sign": {"agree": 3, "disagree": 0}, "on_each_pair's_order": {"agree": 2, "disagree": 0, "too_close_to_tell": 1}, "mean_difference": -0.0233, "mean_absolute_difference_as_percent_of_the_mean_size": 8.4, "mean_absolute_difference_in_changes_between_members_as_percent_of_their_mean_size": 37.5}, "HSE06 against r²SCAN+rVV10": {"on_each_member's_sign": {"agree": 3, "disagree": 0}, "on_each_pair's_order": {"agree": 2, "disagree": 0, "too_close_to_tell": 1}, "mean_difference": 0.0133, "mean_absolute_difference_as_percent_of_the_mean_size": 4.8, "mean_absolute_difference_in_changes_between_members_as_percent_of_their_mean_size": 12.5}}}]}